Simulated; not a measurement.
{"series": "Adsorption of the chlorosilanes on fluorinated rutile TiO₂(110), with 5.2 terminal F and 5.2 bridging F per nm², beyond DFT", "what_changes": "the number of Cl", "about": "These values are gathered from the members' own records, and the series may have further members that aren't given here. A pair of members is compared in the methods that have both. The methods disagree on it if two put it in opposite orders, each by more than any stated margin, and it's otherwise too close to tell if one is within that margin. Signs are counted likewise. A percentage is null where the mean size is within the margin. Agreement between methods doesn't show that they're right.", "quantities": [{"quantity": "adsorption energy, in eV", "methods_and_checks": ["Plane-wave PAW DFT, with one adsorbate in a periodic slab's cell. A learned potential proposed the poses, r²SCAN+rVV10 relaxed the best, and the other functionals took its lowest structure, which they relaxed again on metals and left as it was elsewhere, so another form may be lower in them. Each value is for the lowest structure found in which the adsorbate stays whole, counted from the clean slab and the free adsorbate, and is negative for binding. A member that reacted in every start, or in effect in its lowest structure, is missing. Reactions weren't searched for and no barrier was calculated, so a member with no remark on a lower product may be only metastable too. Members can also differ in their cell, as each one's coverage shows, and unlike surfaces in their slab's thickness and in how fully they're ended. The methods beyond DFT are single points on r²SCAN+rVV10's structures. The RPA takes the whole slab and PBEsol's orbitals, and rSE adds renormalised single excitations. A CCSD(T)-corrected value is RPA+rSE's on the slab, or failing that r²SCAN+rVV10's, plus CCSD(T)'s difference from it on a capped cluster."], "members": [{"member": "SiH4", "note": "0.9 per nm²; no bond to the surface; counted from a metastable form of the clean slab; the search also met a lower product of a reaction, at -2.32 eV in r²SCAN+rVV10; that product may have a partly filled band, so its energy may depend more than usual on the coverage; in r²SCAN+rVV10 its class is unchecked against measurements; its own record has a doubt; in RPA+rSE its class is unchecked against measurements", "RPA+rSE": -0.19, "RPA": -0.14, "r²SCAN+rVV10": -0.18, "rev-vdW-DF2": -0.15, "RPBE-D3": -0.19, "HSE06-D3": -0.26, "ωB97M-V": -0.2}, {"member": "SiCl4", "note": "0.9 per nm²; no bond to the surface; counted from a metastable form of the clean slab; in r²SCAN+rVV10 its class is unchecked against measurements; in RPA+rSE its class is unchecked against measurements", "RPA+rSE": -0.39, "RPA": -0.3, "r²SCAN+rVV10": -0.38, "rev-vdW-DF2": -0.3, "RPBE-D3": -0.36, "HSE06-D3": -0.53, "ωB97M-V": -0.4}], "agreement": {"margin": 0.05, "all methods": {"on_each_member's_sign": {"agree": 2, "disagree": 0}, "on_each_pair's_order": {"agree": 1, "disagree": 0}}, "RPA against RPA+rSE": {"on_each_member's_sign": {"agree": 2, "disagree": 0}, "on_each_pair's_order": {"agree": 1, "disagree": 0}, "mean_difference": 0.07, "mean_absolute_difference_as_percent_of_the_mean_size": 24.1, "mean_absolute_difference_in_changes_between_members_as_percent_of_their_mean_size": 20.0}, "r²SCAN+rVV10 against RPA+rSE": {"on_each_member's_sign": {"agree": 2, "disagree": 0}, "on_each_pair's_order": {"agree": 1, "disagree": 0}, "mean_difference": 0.01, "mean_absolute_difference_as_percent_of_the_mean_size": 3.4, "mean_absolute_difference_in_changes_between_members_as_percent_of_their_mean_size": 0.0}, "rev-vdW-DF2 against RPA+rSE": {"on_each_member's_sign": {"agree": 2, "disagree": 0}, "on_each_pair's_order": {"agree": 1, "disagree": 0}, "mean_difference": 0.065, "mean_absolute_difference_as_percent_of_the_mean_size": 22.4, "mean_absolute_difference_in_changes_between_members_as_percent_of_their_mean_size": 25.0}, "RPBE-D3 against RPA+rSE": {"on_each_member's_sign": {"agree": 2, "disagree": 0}, "on_each_pair's_order": {"agree": 1, "disagree": 0}, "mean_difference": 0.015, "mean_absolute_difference_as_percent_of_the_mean_size": 5.2, "mean_absolute_difference_in_changes_between_members_as_percent_of_their_mean_size": 15.0}, "HSE06-D3 against RPA+rSE": {"on_each_member's_sign": {"agree": 2, "disagree": 0}, "on_each_pair's_order": {"agree": 1, "disagree": 0}, "mean_difference": -0.105, "mean_absolute_difference_as_percent_of_the_mean_size": 36.2, "mean_absolute_difference_in_changes_between_members_as_percent_of_their_mean_size": 35.0}, "ωB97M-V against RPA+rSE": {"on_each_member's_sign": {"agree": 2, "disagree": 0}, "on_each_pair's_order": {"agree": 1, "disagree": 0}, "mean_difference": -0.01, "mean_absolute_difference_as_percent_of_the_mean_size": 3.4, "mean_absolute_difference_in_changes_between_members_as_percent_of_their_mean_size": 0.0}}}]}